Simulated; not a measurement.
{"material": "I4/mmm SrO₂(001) on P-3m1 CaMg₂N₂(10-11)", "family": "junctions of semiconductors and insulators", "design": {"substrate": "CaMg2N2", "film": "SrO2", "fit": 1}, "method": "One abrupt interface between two stoichiometric slabs in vacuum, at 0 K, with the film strained to the substrate. Indices are on the axes of each space group's standard setting. Each crystal was relaxed beforehand in r²SCAN+rVV10 in VASP. The learned potential PET-MAD ranked its faces and endings, and with D3 chose the arrangement, and but for magnetic metals and some other magnets set the film's thinning and inner displacements and each slab's far face, which DFT holds as they are. r²SCAN+rVV10 in our DFT code (PAW, 480 eV, dipole correction) relaxed up to 6 Å on each side of the interface, and the same atoms of each slab alone, for up to three pairs of endings. The values are those of the pair with the highest work of separation less the cost of its two cuts, which is the potential's less what the bare slabs gain in DFT. Band edges are those of the unstrained bulk crystals in HSE06, plus any spin–orbit shift from r²SCAN in VASP, lined up by the atoms' potentials in each slab's middle, and followed to the interface along any field there.", "check_against_measurements": {"summary": "The valence offsets were compared with published measurements on 103 pairs, whatever face was measured, and the conduction offsets on 40, many of them derived from measured gaps. They were 0.91 and 0.93 eV off (root mean square). Half of the valence offsets were within 0.38 eV, but 19 missed by over 1 eV, and the worst by 3.9 eV. Sorted afterwards, those with a face that is said to be made neutral by a partly filled plane, or with a warning of a field, did no better than predicting no change, and those with a gap of over 6 eV were about 1.2 eV off. The work and the dipole are unchecked. About a fifth of the library was added after this comparison: most of its magnets, ordered alloys and semimetals, every crystal of over 24 atoms, and those with Pr, Nd or a noble gas.", "properties": {"valence offset": {"bar": "missed, with a mean error in a change of 0.92 eV, against a bar of 0.35 and 1.76 for predicting no change", "least_change_taken_as_resolved": "0.95 eV"}, "conduction offset": {"bar": "missed, with a mean error in a change of 0.70 eV, against a bar of 0.35 and 1.42 for predicting no change", "least_change_taken_as_resolved": "0.95 eV"}}}, "known_limit": "Our DFT code often warns that a k-mesh, which is shifted off Γ, lacks the crystal's symmetry. For 107 bulk crystals with that warning, the HSE06 gaps were within 0.1 eV of VASP's. Its effect on the slabs is untested.", "warnings": ["Nothing tests how far the two crystals would react in time, or whether this interface could be grown. Other faces, endings or oxygen contents can give very different values."], "substrate": {"formula": "CaMg2N2", "space_group": "P-3m1", "lattice_lengths_A": [3.523, 3.523, 6.041], "face": "(10-11)", "cells_in_the_ending": 1, "outer_planes_before_relaxing": "Mg, CaN at 0.7 Å, N at 1.0 Å, Mg at 1.7 Å", "on_the_relaxed_bare_face": "each element's outermost atom lies at a depth of 0.0 Å for Mg, 0.5 Å for N and 0.6 Å for Ca", "hse06_gap_eV": 3.31, "r2scan_rvv10_gap_without_spin_orbit_coupling_eV": 2.78, "spin_orbit_coupling_included": false, "bare_ionisation_energy_eV": 3.79, "bare_electron_affinity_eV": 0.48}, "film": {"formula": "SrO2", "space_group": "I4/mmm", "lattice_lengths_A": [3.532, 3.532, 6.64], "face": "(001)", "cells_in_the_ending": 1, "outer_planes_before_relaxing": "O, Sr at 0.7 Å, O at 1.5 Å", "on_the_relaxed_bare_face": "each element's outermost atom lies at a depth of 0.0 Å for O and 0.8 Å for Sr", "note": "The lattice lengths are the unstrained crystal's, and the bare levels the strained film's.", "hse06_gap_eV": 4.7, "r2scan_rvv10_gap_without_spin_orbit_coupling_eV": 3.46, "spin_orbit_coupling_included": true, "bare_ionisation_energy_eV": 5.93, "bare_electron_affinity_eV": 1.22}, "fit": "4 cells of SrO₂(001) on 2 of CaMg₂N₂(10-11), with [100] along [1-210], in 47.7 Å² and 142 atoms; the film is strained by −0.2% and −4.2% in the plane and +1.5% along its normal", "values": {"valence_offset_eV": -2.44, "conduction_offset_eV": -1.04, "work_of_separation_J_per_m2": 0.76, "shortest_distance_across_A": 2.11, "interface_dipole_eV": -0.3, "alignment": "staggered (type II), with the lower conduction edge in SrO₂ and the higher valence edge in CaMg₂N₂"}, "standard_errors": {}, "definitions": {"valence_offset_eV": "The film's valence edge less the substrate's.", "conduction_offset_eV": "The film's conduction edge less the substrate's.", "work_of_separation_J_per_m2": "The energy to part the interface into two relaxed slabs, with the film still strained.", "shortest_distance_across_A": "The shortest distance between an atom of the substrate and one of the film.", "interface_dipole_eV": "How far joining raises the film's levels against the substrate's, from where a common vacuum level puts them."}, "search": ["the learned potential PET-MAD, with D3's dispersion, relaxed 32 placings, and has a work of separation of 0.99 J/m² for this one", "CaMg₂N₂ ends, before relaxing and in one cell of its face, in Mg, CaN at 0.7 Å, N at 1.0 Å, Mg at 1.7 Å", "SrO₂ ends, before relaxing and in one cell of its face, in O, Sr at 0.7 Å, O at 1.5 Å"], "other_endings": [], "bonding": "shortest distance across 2.11 Å (O–Mg, the film's atom first); contacts within 1.17 times their covalent radii and 0.7 Å of both atoms' shortest: O–Mg 4.2 per nm² at 2.11 Å, O–Ca 4.2 per nm² at 2.57 Å", "structure": {"cell_A": [[3.523, 0.0, 0.0], [0.0, 13.536, 0.0], [0.0, 0.0, 51.2]], "symbols": "Mg N Ca N Mg Mg N Ca N Mg Mg N Ca N Mg Mg N Ca N Mg Mg N Ca N Mg Mg N Ca N Mg Mg N Ca N Mg Mg N Ca N Mg Mg N Ca N Mg Mg N Ca N Mg Mg N Ca N Mg Mg N Ca N Mg Mg N Ca N Mg Mg N Ca N Mg O Sr O O Sr O O Sr O O Sr O O Sr O O Sr O O Sr O O Sr O O Sr O O Sr O O Sr O O Sr O O Sr O O Sr O O Sr O O Sr O O Sr O O Sr O O Sr O O Sr O O Sr O O Sr O O Sr O O Sr O", "substrate_atoms": 70, "positions_from_the_learned_potential_A": [[3.52, 2.34, 6.55], [1.76, 3.3, 7.09], [0.0, 5.35, 7.19], [3.52, 0.38, 7.52], [1.76, 1.32, 8.18], [1.76, 3.8, 9.14], [0.0, 4.75, 9.8], [1.76, 6.64, 10.01], [1.76, 1.79, 10.22], [3.52, 2.75, 10.84], [3.52, 5.18, 11.88], [1.76, 6.13, 12.54], [1.76, 1.27, 12.72], [3.52, 3.17, 12.9], [1.76, 4.12, 13.55], [1.76, 6.55, 14.61], [1.76, 0.74, 15.26], [0.0, 2.64, 15.44], [1.76, 4.54, 15.62], [0.0, 5.5, 16.28], [1.76, 1.16, 17.33], [0.0, 2.12, 17.99], [1.76, 4.02, 18.17], [3.52, 5.92, 18.35], [0.0, 0.11, 19.0], [0.04, 2.53, 20.07], [1.8, 3.5, 20.66], [0.04, 5.42, 20.89], [0.05, 0.54, 21.06], [1.82, 1.46, 21.76], [1.87, 3.95, 22.7], [0.08, 4.9, 23.35], [0.08, 13.46, 23.78], [1.95, 1.98, 23.77], [0.18, 2.96, 24.34], [1.76, 9.11, 6.55], [3.52, 10.07, 7.09], [1.77, 12.12, 7.19], [1.76, 7.15, 7.52], [3.52, 8.09, 8.18], [3.52, 10.56, 9.14], [1.76, 11.51, 9.8], [3.52, 13.4, 10.01], [3.52, 8.55, 10.22], [1.76, 9.51, 10.84], [1.76, 11.94, 11.88], [0.0, 12.9, 12.54], [0.0, 8.03, 12.72], [1.76, 9.94, 12.9], [0.0, 10.89, 13.55], [3.52, 13.32, 14.61], [0.0, 7.51, 15.26], [1.76, 9.41, 15.44], [3.52, 11.31, 15.62], [1.76, 12.27, 16.28], [3.52, 7.93, 17.33], [1.76, 8.88, 17.99], [-0.0, 10.78, 18.17], [1.76, 12.69, 18.35], [1.76, 6.88, 19.0], [1.72, 9.3, 20.06], [3.48, 10.27, 20.66], [1.73, 12.19, 20.89], [1.71, 7.31, 21.06], [3.46, 8.22, 21.76], [3.42, 10.72, 22.7], [1.69, 11.66, 23.35], [1.66, 6.7, 23.78], [3.35, 8.75, 23.77], [1.59, 9.73, 24.34], [2.64, 4.97, 44.65], [0.88, 6.67, 43.85], [2.64, 4.97, 43.14], [0.88, 6.68, 41.25], [2.64, 8.37, 40.5], [0.88, 6.67, 39.76], [2.64, 8.37, 37.89], [0.88, 6.67, 37.14], [2.64, 8.37, 36.39], [0.88, 6.67, 34.52], [2.64, 8.37, 33.77], [0.88, 6.67, 33.02], [2.64, 8.37, 31.15], [0.89, 6.67, 30.48], [2.65, 8.37, 29.65], [0.97, 6.66, 27.73], [2.77, 8.34, 27.12], [0.97, 6.67, 26.21], [2.64, 1.59, 44.65], [0.88, 3.28, 43.85], [2.64, 1.59, 43.14], [0.88, 3.29, 41.25], [2.64, 4.98, 40.5], [0.88, 3.29, 39.76], [2.64, 4.98, 37.89], [0.88, 3.29, 37.14], [2.64, 4.98, 36.39], [0.88, 3.29, 34.52], [2.64, 4.98, 33.77], [0.88, 3.29, 33.02], [2.64, 4.98, 31.15], [0.88, 3.29, 30.47], [2.64, 4.99, 29.64], [0.77, 3.25, 27.77], [2.67, 4.98, 27.12], [0.88, 3.32, 26.26], [2.64, 11.74, 44.65], [0.88, 13.43, 43.85], [2.64, 11.74, 43.14], [0.88, 13.45, 41.25], [2.64, 1.6, 40.5], [0.88, 13.44, 39.76], [2.64, 1.6, 37.89], [0.88, 13.44, 37.14], [2.64, 1.6, 36.39], [0.88, 13.44, 34.52], [2.64, 1.6, 33.77], [0.88, 13.44, 33.02], [2.64, 1.6, 31.15], [0.87, 13.44, 30.48], [2.63, 1.6, 29.64], [0.79, 13.43, 27.72], [2.51, 1.57, 27.1], [0.79, 13.43, 26.21], [2.64, 8.36, 44.65], [0.88, 10.05, 43.85], [2.64, 8.36, 43.14], [0.88, 10.06, 41.25], [2.64, 11.75, 40.5], [0.88, 10.06, 39.76], [2.64, 11.75, 37.89], [0.88, 10.06, 37.14], [2.64, 11.75, 36.39], [0.88, 10.06, 34.52], [2.64, 11.75, 33.77], [0.88, 10.06, 33.02], [2.64, 11.75, 31.15], [0.88, 10.06, 30.48], [2.64, 11.76, 29.65], [1.0, 10.02, 27.77], [2.62, 11.75, 27.13], [0.88, 10.09, 26.26]], "relaxed_positions_A": [[3.52, 2.34, 6.55], [1.76, 3.3, 7.09], [0.0, 5.35, 7.19], [3.52, 0.38, 7.52], [1.76, 1.32, 8.18], [1.76, 3.8, 9.14], [0.0, 4.75, 9.8], [1.76, 6.64, 10.01], [1.76, 1.79, 10.22], [3.52, 2.75, 10.84], [3.52, 5.18, 11.88], [1.76, 6.13, 12.54], [1.76, 1.27, 12.72], [3.52, 3.17, 12.9], [1.76, 4.12, 13.55], [1.76, 6.55, 14.61], [1.76, 0.74, 15.26], [0.0, 2.64, 15.44], [1.76, 4.54, 15.62], [0.0, 5.5, 16.28], [1.76, 1.16, 17.33], [0.0, 2.12, 17.99], [1.76, 4.02, 18.17], [3.52, 5.92, 18.35], [0.0, 0.11, 19.0], [0.04, 2.53, 20.06], [1.8, 3.5, 20.68], [0.04, 5.41, 20.88], [0.05, 0.52, 21.09], [1.83, 1.47, 21.76], [1.87, 3.96, 22.71], [0.07, 4.88, 23.38], [0.09, 13.47, 23.72], [1.95, 1.95, 23.81], [0.18, 2.94, 24.31], [1.76, 9.11, 6.55], [3.52, 10.07, 7.09], [1.77, 12.12, 7.19], [1.76, 7.15, 7.52], [3.52, 8.09, 8.18], [3.52, 10.56, 9.14], [1.76, 11.51, 9.8], [3.52, 13.4, 10.01], [3.52, 8.55, 10.22], [1.76, 9.51, 10.84], [1.76, 11.94, 11.88], [0.0, 12.9, 12.54], [0.0, 8.03, 12.72], [1.76, 9.94, 12.9], [0.0, 10.89, 13.55], [3.52, 13.32, 14.61], [0.0, 7.51, 15.26], [1.76, 9.41, 15.44], [3.52, 11.31, 15.62], [1.76, 12.27, 16.28], [3.52, 7.93, 17.33], [1.76, 8.88, 17.99], [0.0, 10.78, 18.17], [1.76, 12.69, 18.35], [1.76, 6.88, 19.0], [1.72, 9.3, 20.06], [3.48, 10.27, 20.68], [1.73, 12.18, 20.88], [1.71, 7.29, 21.09], [3.46, 8.24, 21.76], [3.41, 10.73, 22.71], [1.69, 11.65, 23.38], [1.67, 6.7, 23.72], [3.34, 8.72, 23.81], [1.58, 9.71, 24.31], [2.64, 4.96, 44.58], [0.88, 6.65, 43.79], [2.64, 4.96, 43.08], [0.88, 6.66, 41.19], [2.64, 8.35, 40.44], [0.88, 6.66, 39.7], [2.64, 8.35, 37.83], [0.88, 6.66, 37.08], [2.64, 8.35, 36.33], [0.88, 6.66, 34.46], [2.64, 8.35, 33.71], [0.88, 6.66, 32.96], [2.64, 8.35, 31.09], [0.89, 6.66, 30.35], [2.65, 8.35, 29.6], [1.0, 6.64, 27.7], [2.8, 8.32, 26.98], [0.96, 6.65, 26.2], [2.64, 1.57, 44.58], [0.88, 3.27, 43.79], [2.64, 1.57, 43.08], [0.88, 3.28, 41.19], [2.64, 4.97, 40.44], [0.88, 3.28, 39.7], [2.64, 4.97, 37.83], [0.88, 3.28, 37.08], [2.64, 4.97, 36.33], [0.88, 3.28, 34.46], [2.64, 4.97, 33.71], [0.88, 3.28, 32.96], [2.64, 4.97, 31.09], [0.88, 3.28, 30.34], [2.64, 4.97, 29.6], [0.71, 3.22, 27.76], [2.69, 4.97, 26.98], [0.89, 3.31, 26.26], [2.64, 11.73, 44.58], [0.88, 13.42, 43.79], [2.64, 11.73, 43.08], [0.88, 13.43, 41.19], [2.64, 1.58, 40.44], [0.88, 13.43, 39.7], [2.64, 1.58, 37.83], [0.88, 13.43, 37.08], [2.64, 1.58, 36.33], [0.88, 13.43, 34.46], [2.64, 1.58, 33.71], [0.88, 13.43, 32.96], [2.64, 1.58, 31.09], [0.87, 13.43, 30.35], [2.63, 1.58, 29.6], [0.75, 13.41, 27.7], [2.48, 1.56, 26.98], [0.79, 13.42, 26.2], [2.64, 8.34, 44.58], [0.88, 10.03, 43.79], [2.64, 8.34, 43.08], [0.88, 10.05, 41.19], [2.64, 11.74, 40.44], [0.88, 10.04, 39.7], [2.64, 11.74, 37.83], [0.88, 10.04, 37.08], [2.64, 11.74, 36.33], [0.88, 10.04, 34.46], [2.64, 11.74, 33.71], [0.88, 10.04, 32.96], [2.64, 11.74, 31.09], [0.88, 10.04, 30.35], [2.64, 11.74, 29.6], [1.05, 9.99, 27.76], [2.6, 11.74, 26.98], [0.87, 10.08, 26.26]], "largest_force_eV_per_A": 0.024}, "notes_on_the_results": {"warnings": ["In the slab of SrO₂, the elements' potentials have shifted from the bulk's by amounts that differ by 0.29 eV, and their mean places its edges."]}, "run_times": ["structure search with the learned potential PET-MAD and D3 (142 atoms): 201 s on 16 vCPUs (AMD EPYC).", "r²SCAN+rVV10 potentials and edges of a bulk crystal in our DFT code, 2 runs (3 to 5 atoms): 5 to 7 s each on 16 vCPUs (AMD EPYC, Intel Xeon).", "HSE06 band edges of a bulk crystal in our DFT code, 2 runs (3 to 5 atoms): 5 to 8 s each on 16 vCPUs (AMD EPYC, Intel Xeon).", "r²SCAN+rVV10 relaxation of a slab in our DFT code, 3 runs (70 to 142 atoms): 67 to 545 s each on 16 vCPUs (AMD EPYC, Intel Xeon).", "r²SCAN+rVV10 single point of a slab in our DFT code, 3 runs (70 to 142 atoms): 26 to 151 s each on 16 vCPUs (AMD EPYC, Intel Xeon)."]}